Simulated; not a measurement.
{"material": "P4₂/mnm Bi₂MgO₆(100) on P6₃mc AlN(10-10)", "family": "junctions of semiconductors and insulators", "design": {"substrate": "AlN", "film": "Bi2MgO6", "fit": 1}, "method": "One abrupt interface between two stoichiometric slabs in vacuum, at 0 K, with the film strained to the substrate. Indices are on the axes of each space group's standard setting. Each crystal was relaxed beforehand in r²SCAN+rVV10 in VASP. The learned potential PET-MAD ranked its faces and endings, and with D3 chose the arrangement, and but for magnetic metals and some other magnets set the film's thinning and inner displacements and each slab's far face, which DFT holds as they are. r²SCAN+rVV10 in our DFT code (PAW, 480 eV, dipole correction) relaxed up to 6 Å on each side of the interface, and the same atoms of each slab alone, for up to three pairs of endings. The values are those of the pair with the highest work of separation less the cost of its two cuts, which is the potential's less what the bare slabs gain in DFT. Band edges are those of the unstrained bulk crystals in HSE06, plus any spin–orbit shift from r²SCAN in VASP, lined up by the atoms' potentials in each slab's middle, and followed to the interface along any field there.", "check_against_measurements": {"summary": "The valence offsets were compared with published measurements on 103 pairs, whatever face was measured, and the conduction offsets on 40, many of them derived from measured gaps. They were 0.91 and 0.93 eV off (root mean square). Half of the valence offsets were within 0.38 eV, but 19 missed by over 1 eV, and the worst by 3.9 eV. Sorted afterwards, those with a face that is said to be made neutral by a partly filled plane, or with a warning of a field, did no better than predicting no change, and those with a gap of over 6 eV were about 1.2 eV off. The work and the dipole are unchecked. About a fifth of the library was added after this comparison: most of its magnets, ordered alloys and semimetals, every crystal of over 24 atoms, and those with Pr, Nd or a noble gas.", "properties": {"valence offset": {"bar": "missed, with a mean error in a change of 0.92 eV, against a bar of 0.35 and 1.76 for predicting no change", "least_change_taken_as_resolved": "0.95 eV"}, "conduction offset": {"bar": "missed, with a mean error in a change of 0.70 eV, against a bar of 0.35 and 1.42 for predicting no change", "least_change_taken_as_resolved": "0.95 eV"}}}, "warnings": ["Spin–orbit coupling may close or invert Bi₂MgO₆'s gap, which these edges don't allow for, so they may be out by a few tenths of an eV.", "Nothing tests how far the two crystals would react in time, or whether this interface could be grown. Other faces, endings or oxygen contents can give very different values."], "caution": "Some of these results are doubtful; see the notes after them.", "substrate": {"formula": "AlN", "space_group": "P6_3mc", "lattice_lengths_A": [3.102, 3.102, 4.972], "face": "(10-10)", "cells_in_the_ending": 1, "outer_planes_before_relaxing": "AlN, AlN at 0.9 Å, AlN at 2.7 Å", "on_the_relaxed_bare_face": "each element's outermost atom lies at a depth of 0.0 Å for N and 0.2 Å for Al", "hse06_gap_eV": 5.64, "r2scan_rvv10_gap_without_spin_orbit_coupling_eV": 4.88, "spin_orbit_coupling_included": false, "bare_ionisation_energy_eV": 6.85, "bare_electron_affinity_eV": 1.21}, "film": {"formula": "Bi2MgO6", "space_group": "P4_2/mnm", "lattice_lengths_A": [4.826, 4.826, 9.764], "face": "(100)", "cells_in_the_ending": 1, "outer_planes_before_relaxing": "O₃, Bi₂Mg at 1.0 Å, O₃ at 1.9 Å, O₃ at 2.4 Å", "on_the_relaxed_bare_face": "each element's outermost atom lies at a depth of 0.0 Å for O, 1.1 Å for Bi and 1.1 Å for Mg", "note": "The lattice lengths are the unstrained crystal's, and the bare levels the strained film's.", "hse06_gap_eV": 1.07, "r2scan_rvv10_gap_without_spin_orbit_coupling_eV": 0.1, "spin_orbit_coupling_included": true, "bare_ionisation_energy_eV": 9.19, "bare_electron_affinity_eV": 8.12}, "fit": "1 cell of Bi₂MgO₆(100) on 3 of AlN(10-10), with [010] along [0001], in 46.3 Å² and 174 atoms; the film is strained by +3.0% and −4.7% in the plane and +0.9% along its normal", "values": {"valence_offset_eV": -0.61, "conduction_offset_eV": -5.19, "work_of_separation_J_per_m2": 2.73, "shortest_distance_across_A": 1.79, "interface_dipole_eV": 1.72, "alignment": "staggered (type II), with the lower conduction edge in Bi₂MgO₆ and the higher valence edge in AlN"}, "standard_errors": {"valence_offset_eV": 0.2, "conduction_offset_eV": 0.2, "interface_dipole_eV": 0.2}, "definitions": {"valence_offset_eV": "The film's valence edge less the substrate's.", "conduction_offset_eV": "The film's conduction edge less the substrate's.", "work_of_separation_J_per_m2": "The energy to part the interface into two relaxed slabs, with the film still strained.", "shortest_distance_across_A": "The shortest distance between an atom of the substrate and one of the film.", "interface_dipole_eV": "How far joining raises the film's levels against the substrate's, from where a common vacuum level puts them.", "standard_errors": "Rough allowances for tied endings, a field in a slab, charge in r²SCAN's bands or a semimetal's gap on the k-mesh. They aren't statistical, and leave out the method's own error."}, "search": ["the learned potential PET-MAD, with D3's dispersion, relaxed 32 placings of 2 pairs of endings, and has a work of separation of 2.88 J/m² for this one", "AlN ends, before relaxing and in one cell of its face, in AlN, AlN at 0.9 Å, AlN at 2.7 Å", "Bi₂MgO₆ ends, before relaxing and in one cell of its face, in O₃, Bi₂Mg at 1.0 Å, O₃ at 1.9 Å, O₃ at 2.4 Å"], "other_endings": ["in the same DFT with Bi₂MgO₆ ending in O, O₂ at 0.5 Å, Bi₂Mg at 1.5 Å, O₃ at 2.4 Å (the cut goes through a plane of O₃, and leaves it partly filled, with O), which ranks 0.42 J/m² behind: valence offset −0.61 eV, conduction offset −5.19 eV, dipole +0.73 eV and work of separation 2.37 J/m², with a bare ionisation energy of 8.19 eV for Bi₂MgO₆ and O–N nearest across (its joined cell's furthest atom, of O, moved 1.39 Å; less sure, for charge in r²SCAN's own bands, a rearranged joined cell and a rearranged bare slab)"], "bonding": "shortest distance across 1.79 Å (O–Al, the film's atom first); contacts within 1.17 times their covalent radii and 0.7 Å of both atoms' shortest: O–Al 6.5 per nm² at 1.79–1.81 Å, Bi–N 4.3 per nm² at 2.40–2.42 Å", "structure": {"cell_A": [[0.0, 4.972, 0.0], [-9.305, 0.0, 0.0], [0.0, 0.0, 56.0]], "symbols": "Al N Al N Al N Al N Al N Al N Al N Al N Al N Al N Al N Al N Al N Al N Al N Al N Al N Al N Al N Al N Al N Al N Al N Al N Al N Al N Al N Al N Al N Al N Al N Al N Al N Al N Al N Al N Al N Al N Al N Al N Al N Al N O O O Bi Bi Mg O O O O O O Bi Bi Mg O O O O O O Bi Bi Mg O O O O O O Bi Bi Mg O O O O O O Bi Bi Mg O O O O O O Bi Bi Mg O O O O O O Bi Bi Mg O O O O O O Bi Bi Mg O O O O O O Bi Bi Mg O O O O O O Bi Bi Mg O O O", "substrate_atoms": 84, "positions_from_the_learned_potential_A": [[-3.1, 4.84, 7.08], [-3.1, 3.09, 6.88], [-4.65, 2.5, 7.65], [-4.65, 0.6, 7.71], [-4.65, 4.95, 9.56], [-4.65, 3.06, 9.52], [-6.2, 2.49, 10.4], [-6.2, 0.59, 10.41], [-3.1, 4.96, 12.2], [-3.1, 3.07, 12.2], [-4.65, 2.48, 13.1], [-4.65, 0.58, 13.1], [-4.65, 4.96, 14.89], [-4.65, 3.07, 14.89], [-6.2, 2.48, 15.78], [-6.2, 0.58, 15.78], [-3.1, 4.96, 17.57], [-3.1, 3.07, 17.57], [-4.65, 2.48, 18.47], [-4.65, 0.58, 18.47], [-4.64, 4.97, 20.26], [-4.67, 3.07, 20.24], [-6.23, 2.48, 21.14], [-6.18, 0.59, 21.17], [-3.01, 0.03, 22.95], [-3.19, 3.11, 22.89], [-4.74, 2.49, 23.79], [-4.54, 0.62, 23.86], [-0.0, 4.84, 7.08], [-0.0, 3.09, 6.88], [-1.55, 2.5, 7.65], [-1.55, 0.6, 7.71], [-1.55, 4.95, 9.56], [-1.55, 3.06, 9.52], [-3.1, 2.49, 10.4], [-3.1, 0.59, 10.41], [-0.0, 4.96, 12.2], [-0.0, 3.07, 12.2], [-1.55, 2.48, 13.1], [-1.55, 0.58, 13.1], [-1.55, 4.96, 14.89], [-1.55, 3.07, 14.89], [-3.1, 2.48, 15.78], [-3.1, 0.58, 15.78], [-0.0, 4.96, 17.57], [-0.0, 3.07, 17.57], [-1.55, 2.48, 18.47], [-1.55, 0.58, 18.47], [-1.53, 0.0, 20.28], [-1.56, 3.07, 20.24], [-3.12, 2.49, 21.14], [-3.09, 0.6, 21.13], [-9.29, 0.01, 23.04], [-0.08, 3.09, 22.91], [-1.66, 2.51, 23.85], [-1.5, 0.67, 23.81], [-6.21, 4.84, 7.08], [-6.2, 3.09, 6.88], [-7.75, 2.5, 7.65], [-7.76, 0.6, 7.71], [-7.76, 4.95, 9.56], [-7.76, 3.06, 9.52], [-0.0, 2.49, 10.4], [-0.0, 0.59, 10.41], [-6.2, 4.96, 12.2], [-6.2, 3.07, 12.2], [-7.75, 2.48, 13.1], [-7.75, 0.58, 13.1], [-7.75, 4.96, 14.89], [-7.75, 3.07, 14.89], [-9.3, 2.48, 15.78], [-9.3, 0.58, 15.78], [-6.2, 4.96, 17.57], [-6.2, 3.07, 17.57], [-7.75, 2.48, 18.47], [-7.75, 0.58, 18.47], [-7.74, 4.96, 20.28], [-7.77, 3.07, 20.24], [-0.02, 2.48, 21.16], [-9.27, 0.59, 21.18], [-6.13, 4.96, 22.98], [-6.29, 3.08, 22.9], [-7.86, 2.5, 23.83], [-7.63, 0.62, 23.91], [-0.71, 1.34, 49.12], [-3.83, 1.46, 49.08], [-6.9, 1.45, 49.07], [-8.42, 2.06, 48.0], [-2.31, 2.06, 47.99], [-5.36, 2.1, 47.97], [-6.9, 3.24, 47.12], [-3.83, 3.24, 47.11], [-0.71, 3.24, 47.21], [-5.36, 0.68, 46.5], [-2.2, 0.65, 46.48], [-8.52, 0.66, 46.48], [-3.79, 4.63, 45.55], [-6.93, 4.63, 45.55], [-0.71, 4.63, 45.55], [-8.5, 3.67, 44.61], [-2.22, 3.66, 44.62], [-5.36, 3.67, 44.57], [-0.71, 1.19, 44.11], [-3.84, 1.2, 44.1], [-6.88, 1.2, 44.1], [-8.44, 2.14, 43.13], [-2.29, 2.14, 43.12], [-5.36, 2.14, 43.12], [-6.88, 3.06, 42.13], [-3.85, 3.09, 42.15], [-0.71, 3.08, 42.12], [-5.36, 0.59, 41.69], [-2.23, 0.58, 41.67], [-8.5, 0.61, 41.65], [-3.78, 4.63, 40.68], [-6.94, 4.63, 40.69], [-0.71, 4.63, 40.69], [-8.49, 3.71, 39.7], [-2.22, 3.67, 39.72], [-5.36, 3.69, 39.68], [-0.71, 1.2, 39.25], [-3.84, 1.22, 39.24], [-6.88, 1.19, 39.22], [-8.44, 2.14, 38.26], [-2.29, 2.14, 38.25], [-5.36, 2.14, 38.25], [-6.88, 3.06, 37.26], [-3.85, 3.09, 37.28], [-0.71, 3.08, 37.25], [-5.36, 0.59, 36.82], [-2.23, 0.58, 36.8], [-8.5, 0.61, 36.79], [-3.78, 4.63, 35.81], [-6.94, 4.63, 35.82], [-0.71, 4.63, 35.82], [-8.49, 3.71, 34.83], [-2.22, 3.67, 34.85], [-5.36, 3.69, 34.81], [-0.71, 1.2, 34.38], [-3.84, 1.22, 34.37], [-6.88, 1.19, 34.35], [-8.44, 2.14, 33.39], [-2.29, 2.14, 33.38], [-5.36, 2.14, 33.38], [-6.88, 3.06, 32.39], [-3.85, 3.09, 32.41], [-0.71, 3.08, 32.38], [-5.36, 0.59, 31.95], [-2.23, 0.58, 31.94], [-8.5, 0.61, 31.92], [-3.78, 4.63, 30.94], [-6.94, 4.63, 30.95], [-0.71, 4.63, 30.95], [-8.5, 3.65, 30.01], [-2.22, 3.64, 30.01], [-5.36, 3.66, 29.99], [-0.72, 1.12, 29.42], [-3.86, 1.14, 29.39], [-6.86, 1.13, 29.38], [-8.43, 2.15, 28.54], [-2.3, 2.16, 28.52], [-5.36, 2.2, 28.5], [-6.88, 3.22, 27.64], [-3.83, 3.24, 27.63], [-0.69, 3.17, 27.65], [-5.38, 0.7, 26.84], [-2.24, 0.72, 26.88], [-8.56, 0.7, 26.92], [-3.75, 4.6, 26.0], [-7.01, 4.63, 26.07], [-0.74, 4.52, 26.17], [-8.38, 3.28, 25.35], [-2.14, 3.34, 25.37], [-5.25, 3.28, 25.33]], "relaxed_positions_A": [[-3.1, 4.84, 7.08], [-3.1, 3.09, 6.88], [-4.65, 2.5, 7.65], [-4.65, 0.6, 7.71], [-4.65, 4.95, 9.56], [-4.65, 3.06, 9.52], [-6.2, 2.49, 10.4], [-6.2, 0.59, 10.41], [-3.1, 4.96, 12.2], [-3.1, 3.07, 12.2], [-4.65, 2.48, 13.1], [-4.65, 0.58, 13.1], [-4.65, 4.96, 14.89], [-4.65, 3.07, 14.89], [-6.2, 2.48, 15.78], [-6.2, 0.58, 15.78], [-3.1, 4.96, 17.57], [-3.1, 3.07, 17.57], [-4.65, 2.48, 18.47], [-4.65, 0.58, 18.47], [-4.64, 4.96, 20.26], [-4.67, 3.07, 20.25], [-6.23, 2.48, 21.14], [-6.18, 0.58, 21.18], [-3.0, 0.02, 22.94], [-3.19, 3.1, 22.91], [-4.74, 2.48, 23.8], [-4.54, 0.61, 23.89], [-0.0, 4.84, 7.08], [-0.0, 3.09, 6.88], [-1.55, 2.5, 7.65], [-1.55, 0.6, 7.71], [-1.55, 4.95, 9.56], [-1.55, 3.06, 9.52], [-3.1, 2.49, 10.4], [-3.1, 0.59, 10.41], [0.0, 4.96, 12.2], [0.0, 3.07, 12.2], [-1.55, 2.48, 13.1], [-1.55, 0.58, 13.1], [-1.55, 4.96, 14.89], [-1.55, 3.07, 14.89], [-3.1, 2.48, 15.78], [-3.1, 0.58, 15.78], [0.0, 4.96, 17.57], [0.0, 3.07, 17.57], [-1.55, 2.48, 18.47], [-1.55, 0.58, 18.47], [-1.53, -0.0, 20.27], [-1.56, 3.07, 20.25], [-3.12, 2.49, 21.14], [-3.09, 0.59, 21.14], [-9.3, -0.0, 23.04], [-0.09, 3.08, 22.93], [-1.67, 2.49, 23.86], [-1.51, 0.65, 23.87], [-6.21, 4.84, 7.08], [-6.2, 3.09, 6.88], [-7.75, 2.5, 7.65], [-7.76, 0.6, 7.71], [-7.76, 4.95, 9.56], [-7.76, 3.06, 9.52], [-0.0, 2.49, 10.4], [-0.0, 0.59, 10.41], [-6.2, 4.96, 12.2], [-6.2, 3.07, 12.2], [-7.75, 2.48, 13.1], [-7.75, 0.58, 13.1], [-7.75, 4.96, 14.89], [-7.75, 3.07, 14.89], [-9.3, 2.48, 15.78], [-9.3, 0.58, 15.78], [-6.2, 4.96, 17.57], [-6.2, 3.07, 17.57], [-7.75, 2.48, 18.47], [-7.75, 0.58, 18.47], [-7.75, 4.96, 20.28], [-7.77, 3.06, 20.25], [-0.03, 2.48, 21.16], [-9.27, 0.58, 21.2], [-6.14, 4.95, 22.97], [-6.29, 3.06, 22.91], [-7.86, 2.49, 23.84], [-7.62, 0.61, 23.94], [-0.71, 1.36, 49.09], [-3.83, 1.47, 49.05], [-6.9, 1.46, 49.05], [-8.42, 2.07, 47.97], [-2.31, 2.08, 47.97], [-5.37, 2.11, 47.95], [-6.9, 3.25, 47.1], [-3.83, 3.25, 47.09], [-0.71, 3.25, 47.19], [-5.36, 0.69, 46.48], [-2.21, 0.66, 46.46], [-8.52, 0.67, 46.46], [-3.79, 4.64, 45.52], [-6.94, 4.65, 45.53], [-0.71, 4.64, 45.53], [-8.5, 3.68, 44.59], [-2.22, 3.67, 44.59], [-5.37, 3.68, 44.55], [-0.71, 1.2, 44.08], [-3.84, 1.22, 44.08], [-6.88, 1.21, 44.08], [-8.44, 2.15, 43.1], [-2.29, 2.15, 43.09], [-5.37, 2.15, 43.1], [-6.88, 3.07, 42.11], [-3.85, 3.1, 42.13], [-0.71, 3.09, 42.09], [-5.36, 0.61, 41.67], [-2.23, 0.59, 41.65], [-8.5, 0.62, 41.63], [-3.79, 4.64, 40.66], [-6.94, 4.64, 40.67], [-0.71, 4.64, 40.66], [-8.5, 3.72, 39.67], [-2.23, 3.68, 39.7], [-5.36, 3.7, 39.66], [-0.71, 1.21, 39.23], [-3.85, 1.23, 39.22], [-6.88, 1.2, 39.19], [-8.44, 2.15, 38.23], [-2.29, 2.15, 38.22], [-5.37, 2.15, 38.23], [-6.88, 3.07, 37.24], [-3.85, 3.1, 37.26], [-0.71, 3.09, 37.22], [-5.36, 0.61, 36.8], [-2.23, 0.59, 36.78], [-8.5, 0.62, 36.76], [-3.79, 4.64, 35.79], [-6.94, 4.64, 35.8], [-0.71, 4.64, 35.79], [-8.5, 3.72, 34.8], [-2.23, 3.68, 34.83], [-5.36, 3.7, 34.79], [-0.71, 1.21, 34.36], [-3.85, 1.23, 34.35], [-6.88, 1.2, 34.33], [-8.44, 2.15, 33.36], [-2.29, 2.15, 33.35], [-5.37, 2.15, 33.36], [-6.88, 3.07, 32.37], [-3.85, 3.1, 32.39], [-0.71, 3.09, 32.36], [-5.36, 0.61, 31.93], [-2.23, 0.59, 31.91], [-8.5, 0.62, 31.89], [-3.79, 4.64, 30.92], [-6.94, 4.64, 30.93], [-0.71, 4.64, 30.92], [-8.5, 3.65, 30.01], [-2.23, 3.65, 30.0], [-5.36, 3.66, 29.98], [-0.73, 1.15, 29.42], [-3.86, 1.16, 29.4], [-6.87, 1.15, 29.39], [-8.43, 2.16, 28.51], [-2.3, 2.17, 28.48], [-5.36, 2.19, 28.48], [-6.88, 3.23, 27.65], [-3.84, 3.24, 27.63], [-0.69, 3.19, 27.64], [-5.39, 0.68, 26.85], [-2.25, 0.71, 26.9], [-8.56, 0.69, 26.93], [-3.75, 4.6, 25.96], [-7.01, 4.63, 26.05], [-0.74, 4.54, 26.12], [-8.37, 3.27, 25.36], [-2.15, 3.3, 25.4], [-5.25, 3.26, 25.34]], "largest_force_eV_per_A": 0.04}, "notes_on_the_results": {"warnings": ["In r²SCAN's narrower gaps the two crystals' bands overlap, so charge that passes between them may make the offsets too small."]}, "run_times": ["structure search with the learned potential PET-MAD and D3 (174 atoms): 628 s on 16 vCPUs (AMD EPYC).", "r²SCAN+rVV10 potentials and edges of a bulk crystal in our DFT code, 2 runs (4 to 18 atoms): 4 to 6 s each on 16 vCPUs (AMD EPYC).", "HSE06 band edges of a bulk crystal in our DFT code, 2 runs (4 to 18 atoms): 8 to 12 s each on 16 vCPUs (AMD EPYC, Intel Xeon).", "r²SCAN+rVV10 relaxation of a slab in our DFT code, 5 runs (84 to 174 atoms): 56 to 586 s each on 16 vCPUs (AMD EPYC, Intel Xeon).", "r²SCAN+rVV10 single point of a slab in our DFT code, 5 runs (84 to 174 atoms): 16 to 172 s each on 16 vCPUs (AMD EPYC, Intel Xeon)."]}